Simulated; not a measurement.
{"formula": "Al2TeO6", "space_group": "P4_2/mnm", "property": "orbital make-up of the electronic states", "method": {"name": "r²SCAN, with Löwdin's projections of the states", "program": "our DFT code", "known_error": "In our tests on 61 crystals, our DFT code and VASP agreed within 0.05 eV on a centre and 1 point on a share nine times in ten, but another choice of orbitals often changes a share by 10 to 60% of itself, and typically moves a centre by 0.1 eV, or by 0.3 for an early metal's d and 0.7 for a metal's p."}, "notes": ["Our DFT code projects the states on free atoms' orbitals, made orthogonal by Löwdin's method, and our own script averages over energy, so counts and shares are approximate.", "A shell's centre is the mean energy of the middle 80% of its filled states, over all its element's atoms, and its marks are the means around their 10% and 90% points. Its count includes its share of the bonds, so a formally empty shell has one too.", "What a shell has below the lowest energy that is counted, as in the 2s bands of N, O and F, is left out, so its count can be short.", "Energies are from the valence-band top, and states are counted down to −12 eV, or −17 for Te 5s. A shell may have gaps between its marks, so its centre is a mean and needn't be a level. Weight in a distant band can pull a mark far out, and the centre too.", "The shares of the highest filled and the lowest empty state are means over any states that are degenerate with them. Those within 0.3 eV can differ, since a flatter band nearby can outweigh that state.", "The rest of the states lies in shells that aren't named, such as most elements' outer s, or in no orbital, as between the atoms.", "These states are calculated without spin–orbit coupling, which would split Te 5p.", "The remaining notes are on the crystal's structure and ground state.", "The gap in r²SCAN is typically 20 to 30% too narrow, by our tests."], "values": {"filled_shells": {"Al 3p": {"electrons_per_atom": 0.7, "centre_eV": -4.66, "lower_mark_eV": -7.3, "upper_mark_eV": -2.7}, "Te 5s": {"electrons_per_atom": 0.7, "centre_eV": -10.42, "lower_mark_eV": -10.8, "upper_mark_eV": -8.3}, "Te 5p": {"electrons_per_atom": 1.3, "centre_eV": -6.26, "lower_mark_eV": -7.5, "upper_mark_eV": -4.0}, "O 2p": {"electrons_per_atom": 5.1, "centre_eV": -3.31, "lower_mark_eV": -6.9, "upper_mark_eV": -1.1}}, "shares_within_0.3_eV_of_the_valence_band_top_percent": {"O 2p": 99, "the rest": 1}, "shares_within_0.3_eV_of_the_conduction_band_bottom_percent": {"O 2p": 34, "Te 5s": 32, "Al 3p": 1, "the rest": 33}, "shares_of_the_highest_filled_state_percent": {"O 2p": 100}, "shares_of_the_lowest_empty_state_percent": {"Te 5s": 33, "O 2p": 29, "the rest": 38}}, "structure": {"cell": {"a": 4.455, "c": 8.724}, "sites": [["Al", "4e", 0, 0, 0.335], ["Te", "2a", 0, 0, 0], ["O", "4f", 0.3066, 0.3066, 0], ["O", "8j", 0.3038, 0.3038, 0.332]], "relaxed_in": "r²SCAN", "starting_structure": "a guess, made by putting other elements into another crystal's structure, and relaxing or resizing it with learned potentials"}, "ground_state": {"method": "r²SCAN", "program": "our DFT code", "energy_above_hull_meV_per_atom": 0, "magnetic_order": "none"}, "run_times": {"this_property": ["Our DFT code, r²SCAN single point with density of states (18 atoms, 108 k-points, 1,183-point k-mesh for the density of states): 11 s on 16 vCPUs (AMD EPYC)."]}}